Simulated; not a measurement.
{"formula": "Gd5As2O10Br", "space_group": "C2/m", "property": "refractive index and optical absorption", "method": {"name": "r²SCAN by independent particles, moved to HSE06's gap, without excitons, local fields, phonons or spin–orbit coupling", "program": "dft", "known_error": "We have no test on magnets, and in our tests on 54 other crystals with direct gaps over 1.2 eV, it missed the refractive index measured below the gap by 3% on average."}, "notes": ["In a magnet one shift for all transitions is crude, and those within an ion's own shell, which colour many such crystals, are missing. r²SCAN misplaces the f levels of Gd, so the transitions from or to them are unreliable.", "The remaining notes are on the crystal's structure and ground state.", "The gap in r²SCAN is typically 20 to 30% too narrow, by our tests.", "r²SCAN can choose the wrong magnetic order, or give one to a crystal that really has none."], "values": {"refractive_index_at_long_wavelengths": 2.06, "electronic_permittivity": 4.22, "refractive_index_at_589_nm": 2.1, "refractive_index_at_589_nm_by_polarisation": {"along c": 2.06, "along b": 2.11, "perpendicular to the bc plane": 2.14}, "birefringence_at_long_wavelengths": 0.073, "birefringence_at_589_nm": 0.079, "abbe_number": 31, "onset_of_direct_absorption_at_1_per_μm_eV": 4.34, "onset_above_band_gap_eV": 0.04, "onset_of_direct_absorption_at_10_per_μm_eV": 4.52, "direct_absorption_at_589_nm_per_μm": 0, "efficiency_of_an_ideal_solar_cell_0.5_μm_thick_by_direct_absorption_percent": 0.0}, "structure": {"cell": {"a": 12.191, "b": 5.601, "c": 8.902, "beta": 116.11}, "sites": [["Gd", "2a", 0, 0, 0], ["Gd", "4i", 0.2554, 0, 0.877], ["Gd", "4i", 0.4995, 0, 0.7095], ["As", "4i", 0.217, 0, 0.3907], ["O", "4i", 0.3637, 0, 0.4002], ["O", "8j", 0.1197, 0.2533, 0.9135], ["O", "8j", 0.1424, 0.2362, 0.2427], ["Br", "2c", 0, 0, 0.5]], "relaxed_in": "r²SCAN", "starting_structure": "a guess, made by putting other elements into another crystal's structure, and relaxing or resizing it with learned potentials"}, "ground_state": {"method": "r²SCAN", "program": "dft", "energy_above_hull_meV_per_atom": 0, "magnetic_order": "antiferromagnetic"}, "notes_on_the_results": {"notes": ["Every transition is moved up by 0.79 eV, which makes the least direct gap 4.30 eV, as in HSE06. That is also its band gap.", "The transition across r²SCAN's least direct gap is weak: its Kane energy 2|p|²/m is 0.44 eV, as a mean over polarisations. The first transition at that point whose mean Kane energy is 1 eV or more lies 0.22 eV higher.", "Some polarisation reaches 1 per μm at 4.30 eV, and at 4.47 eV all of them do, a spread of 0.17 eV. The first polarisation lies at 5° from c and the last at 8° from a, 77° apart.", "Up to 11 eV, the mean ε₂, smoothed by 0.1 eV, has peaks of 1.4 at 5.1 eV and 5.6 at 9.3 eV.", "The onsets share the error of HSE06's gap. In our tests on crystals other than halides to which it gave 4 to 6 eV, HSE06 missed 14 measured band gaps by 0.4 eV on average, nearly always too narrow, and 28 edges of absorption by as much, either way."]}, "run_times": {"this_property": ["HSE06 single point with band energies (36 atoms, 15 k-points, bands at 6 k-points, spin-polarised): 1.7 min on 32 vCPUs (Intel Xeon).", "r²SCAN single point with independent-particle optics (36 atoms, 98 k-points, 421 bands, k·p interpolation between the k-points, spin-polarised): 3.4 min on 16 vCPUs (AMD EPYC).", "r²SCAN single point with independent-particle optics (36 atoms, 98 k-points, 1 k-point for the optics, 184 empty bands, spin-polarised): 3.0 min on 16 vCPUs (AMD EPYC).", "Together these used 2.6 vCPU-hours."]}}